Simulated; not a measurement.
{"formula": "LaGd3S6", "space_group": "P2_1/m", "property": "magnetic ordering temperature, exchange couplings and magnons", "method": {"name": "r²SCAN fit to collinear orders' energies, with a classical Monte Carlo", "program": "The DFT code and UppASD 6.0.2", "known_error": "Our tests had too few crystals with such spins to give its error."}, "notes": ["These values belong to the calculated collinear order, which may well not be the real one, and another order would have others.", "The couplings are from the energies of collinear orders, with the relaxed crystal held. 23 runs were made, in cells of up to 40 atoms. The k-meshes have 9 to 18 points.", "The model leaves out anisotropy, which can hold a collinear order against a small gain.", "The Curie–Weiss temperature is much rougher than an ordering temperature, and can have the wrong sign where couplings compete.", "A coupling's neighbours are the number of such pairs that an atom of its first site has, on average.", "With the same couplings, quantum spins S would have mean-field and Curie–Weiss temperatures (S + 1)/S times as large as these classical ones.", "The model leaves out the spins' dipolar energy, which matters where they order at a few kelvin.", "An element's sites are numbered as they come in the structure.", "The remaining notes are on the crystal's structure and ground state.", "The gap in r²SCAN is typically 20 to 30% too narrow, by our tests.", "r²SCAN can choose the wrong magnetic order, or give one to a crystal that really has none."], "caution": "Some of these results are doubtful; see the notes after them.", "values": {"neel_temperature_K": null, "mean_field_temperature_K": null, "curie_weiss_temperature_K": -9.1, "model_keeps_the_order": false, "magnon_bandwidth_meV": null, "mean_spins_with_what_they_induce_μB": {"Gd1": 7.0, "Gd2": 7.0, "Gd3": 7.0}, "chief_couplings": [{"pair": "Gd2–Gd2", "distance_Å": 4.06, "neighbours": 2, "spins": "parallel", "J_meV": -0.29}, {"pair": "Gd2–Gd2", "distance_Å": 4.18, "neighbours": 2, "spins": "opposed", "J_meV": -0.6}, {"pair": "Gd3–Gd3", "distance_Å": 4.06, "neighbours": 2, "spins": "parallel", "J_meV": -0.16}, {"pair": "Gd1–Gd1", "distance_Å": 4.06, "neighbours": 2, "spins": "opposed", "J_meV": -0.71}, {"pair": "Gd1–Gd1", "distance_Å": 4.06, "neighbours": 2, "spins": "parallel", "J_meV": -0.41}, {"pair": "Gd2–Gd3", "distance_Å": 4.17, "neighbours": 2, "spins": "opposed", "J_meV": -0.55}, {"pair": "Gd2–Gd3", "distance_Å": 5.27, "neighbours": 1, "spins": "parallel", "J_meV": -0.04}, {"pair": "Gd1–Gd2", "distance_Å": 4.69, "neighbours": 2, "spins": "opposed", "J_meV": -0.04}, {"pair": "Gd1–Gd2", "distance_Å": 4.92, "neighbours": 1, "spins": "parallel", "J_meV": 0.08}, {"pair": "Gd1–Gd2", "distance_Å": 6.38, "neighbours": 2, "spins": "parallel", "J_meV": -0.02}, {"pair": "Gd1–Gd3", "distance_Å": 4.92, "neighbours": 2, "spins": "opposed", "J_meV": -0.06}, {"pair": "Gd1–Gd3", "distance_Å": 6.23, "neighbours": 1, "spins": "parallel", "J_meV": -0.05}]}, "structure": {"cell": {"a": 11.19, "b": 4.057, "c": 11.482, "beta": 108.53}, "sites": [["La", "2e", 0.0499, 0.25, 0.1936], ["Gd", "2e", 0.1614, 0.25, 0.5868], ["Gd", "2e", 0.4423, 0.25, 0.3323], ["Gd", "2e", 0.68, 0.25, 0.0026], ["S", "2e", 0.1181, 0.25, 0.9623], ["S", "2e", 0.3953, 0.25, 0.5582], ["S", "2e", 0.4775, 0.25, 0.1105], ["S", "2e", 0.7337, 0.25, 0.7721], ["S", "2e", 0.805, 0.25, 0.2519], ["S", "2e", 0.9178, 0.25, 0.5941]], "relaxed_in": "r²SCAN", "starting_structure": "a guess, made by putting other elements into another crystal's structure, and relaxing or resizing it with learned potentials"}, "ground_state": {"method": "r²SCAN", "program": "dft", "energy_above_hull_meV_per_atom": 0, "magnetic_order": "antiferromagnetic", "kind_of_order_is_decided_in_this_method": false}, "notes_on_the_results": {"notes": ["They are fitted to E = −Σ J e·e over pairs of unit vectors, so a positive J favours parallel spins. There are 16 couplings, out to 7.3 Å, which take in those of longer bonds. Of the couplings, 4 are too small to tell from none, and taken as none. The fit has no separate term for 4 bonds within that reach, the shortest at 7.03 Å, so their couplings are either missing or taken in by others. The model lacks a coupling between spins two steps apart along a row of neighbours, at 8.1 Å, which no order in a merely doubled cell can show. The fit misses the energies by 0.02 meV per spin, where those energies span 1.7 meV per spin. With only 8 of the couplings it misses by 0.05, so the others may be standing in for something else, and the results are rough.", "All of one atom's couplings add up to: Gd1 +0.77, Gd2 +1.80, Gd3 +0.80 meV. In such a sum each counts as positive where it favours this order. In the model, parallel spins lie 1.7 meV per spin above this order, with the structure held.", "Cooled in UppASD, the model ends in a spiral or canted state, 0.07 meV per spin below this order. That gain is 10.5% of the cooled state's energy. In that state the Gd1–Gd1 pairs at 4.06 Å that are parallel in this order have a mean cosine of −0.61, and the Gd1–Gd1 pairs at 4.06 Å that are opposed in this order have a mean cosine of −0.44.", "In a classical Monte Carlo (UppASD) the cooled state orders at 0.47 K, against 5.4 K in mean field. Since that state isn't the collinear order that was calculated, neither of its temperatures is given as a value. Many other orders have almost the same energy, and the order in which the simulated sample began may only be frozen in, so the Monte Carlo's figure is an upper bound.", "The remaining notes are on the crystal's structure and ground state.", "The magnetic order is undecided, since the lowest states are too close to rank with confidence."]}, "run_times": {"this_property": ["r²SCAN single point, 9 runs (20 atoms, 18 k-points, spin-polarised): 34 to 77 s each on 4 vCPUs (Intel Xeon), summing to 8.2 min.", "r²SCAN single point, 14 runs (40 atoms, spin-polarised): from 7 s (9 k-points) to 72 s (12 k-points) on 16 vCPUs, summing to 6.4 min.", "UppASD, classical Heisenberg Monte Carlo temperature scan with the model's ground state (6 spins and 32 couplings per cell, supercells of some thousands of spins): 80 s on 16 vCPUs (AMD EPYC).", "Together these used 2.6 vCPU-hours."]}}